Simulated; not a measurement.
{"reaction": "Rh(CH2CHCHCH2)Cp + CH3CH2OH → Rh(CH2CHCHCH2)(CH3CH2O) + CpH", "what": "Protolysis in the gas: the CH3CH2O of CH3CH2OH takes the place of Cp on Rh, and that leaves with its H.", "abbreviations": {"CpH": "cyclopentadiene, C5H6", "Cp": "cyclopentadienyl, C5H5", "CH2CHCHCH2": "butadiene"}, "about": "One reaction of two uncharged molecules in the gas. The first is a precursor for atomic layer or chemical vapour deposition, a fragment of one or the product of its earlier exchanges, and the other a co-reactant, etchant, by-product or radical that it may meet. Such reactions run where doses overlap, and are only analogues of those on a surface. The reaction was listed by rule, so the same pair may react faster in another way, and its molecules may never have been made. Each is taken as a monomer, though some, such as BH3 and many of Al's, dimerise. Formulas show which atoms are joined, and no multiple bonds.", "method": {"program": "PySCF 2.15.1, in Gaussian basis sets with density fitting. Elements beyond Kr have scalar-relativistic core potentials, and lighter ones no relativity.", "search": "The learned potential OrbMol-v2 searched each molecule's shapes, conformers and spins. It sought the path from random guesses with the bonds half made, and by drawing the free molecules together, and followed each saddle down on both sides. Isomers of one complex are taken to interconvert freely.", "structures": "The lowest few forms of each molecule and the lowest path's saddles were relaxed in ωB97X-D3(BJ), in def2-TZVP with def2-SVP on C and H. So were that path's intermediates, and the reactants' complex and the deepest one where the potential binds them by over 34 kJ/mol, in one whole spin. That functional also gave the harmonic vibrations (by finite differences), the dipoles, the Mayer bond orders and the Hirshfeld charges, whose free atoms are spherical, spin-restricted Hartree–Fock ones.", "energies": "Single points on those structures in def2-TZVPD, with no counterpoise correction. ωB97M-V is the main method, and each molecule has the spin that is lowest in it. Open shells are unrestricted, and so is a singlet saddle, pair's complex or molecule with a partly filled d shell, where ωB97X-D3(BJ) finds that lower. Those states were tested for stability only in that functional, from which the others start. The d⁰ molecules of Cr, Ru and Os were tested too, unless a doubt says otherwise, but are taken as open shells only where all four functionals prefer that by 8 kJ/mol or more, since exact exchange favours it. Other singlet molecules are restricted and untested. r²SCAN has no exact exchange, and usually puts barriers too low. Spin–orbit coupling is left out, but for the levels of free O, OH and halogen atoms, which are from separate first-order PBE0 runs in our DFT code.", "CCSD(T)": "On restricted Hartree–Fock orbitals with a frozen core, in def2-TZVPP, plus MP2's change on going to def2-QZVPP. It isn't extrapolated to a complete basis. Transition metals' outer s and p shells, and the d shells of Ga to Br and In to I, are correlated in these valence bases with no counterpoise correction, which overbinds their saddles and complexes (by up to 26 kJ/mol, or 39%, in a few tests in MP2).", "thermal_terms": "Ideal gases at 1 bar, of rigid rotors with unscaled harmonic vibrations, each in one conformer. The entropy of modes under about 100 cm⁻¹ is damped by Grimme's formula. All the methods share these terms.", "rates": "Transition-state theory from the free reactants over each saddle, with Eckart's tunnelling. That is in series with their meeting, as hard spheres 5 Å across, and with the products' parting, by detailed balance with such a meeting (or for a single product, with its falling apart at kT/h). They're forward rates, in the limit of high pressure, with any complex in a steady state. An error of 10 kJ/mol changes one eightfold at 300 °C. The shared entropies' error can be tenfold too, and isn't in the spread."}, "known_errors": ["Against measurements on small molecules, ωB97M-V missed three of our five marks. Its reaction enthalpies are off by 7 kJ/mol on average (8%) in 27 cases with no transition metal, which passed, and by 20 (24%) in 14 with one, which missed. Its 16 rates of abstraction are off threefold on average, which passed. Its 12 other rates are off twentyfold, and their changes between like cases by 106%, which missed. The worst are its only two of transition metals: Ti(NMe2)4 with NH3 is ten million times too slow, for no known reason, and Fe(CO)4 with H2, which changes spin, 20,000 times too fast. Its 20 activation energies are off by 7 kJ/mol (42%), which missed. In that order CCSD(T), which lacks that Ti case, is off by 6%, 16%, elevenfold, eightfold and 21%. Four more cases have no calculated rate. Nearly all the rates are of silanes and germanes, and none is of Mo, W, Ru, Rh or Ir, nor of an exchange between centres, a silylation, an addition to an oxo or a transfer of O.", "In 47 random cases with a rate, most of them small, a separate search from other random starts gave one over ten times higher in 1 (2%), by 300,000 times, and over ten times lower in 2.", "DFT refines only the potential's lowest saddle for a stage, unless that fails. "], "molecules": {"Rh(CH2CHCHCH2)Cp": {"spin": "singlet", "reacting_bonds": ["Rh–C 2.20 Å, order 0.41; summed over that group's 5 donor atoms, 1.89"], "charges_e": ["Rh +0.34"], "dipole_D": 0.78, "symmetry_number": 1}, "CH3CH2OH": {"spin": "singlet", "reacting_bonds": ["H–O 0.96 Å, order 0.98"], "dipole_D": 1.66, "symmetry_number": 1}, "Rh(CH2CHCHCH2)(CH3CH2O)": {"spin": "singlet", "reacting_bonds": ["Rh–O 1.88 Å, order 0.71"], "charges_e": ["Rh +0.38"], "dipole_D": 2.28, "symmetry_number": 1}, "CpH": {"spin": "singlet", "reacting_bonds": ["H–C 1.11 Å, order 0.92"], "dipole_D": 0.49, "symmetry_number": 2}}, "reaction_enthalpy_at_298_K_kJ_mol": {"ωB97M-V": 178.1, "PW6B95-D3(BJ)": 175.6, "PBE0-D3(BJ)": 172.4, "r²SCAN-D4": 156.5, "CCSD(T)": 181.1, "range": "24.6 kJ/mol, 14% of their mean size", "signs": "agree"}, "of_which_zero_point_kJ_mol": -3.9, "reaction_entropy_at_298_K_J_mol_K": 12.6, "ωB97M-V_reaction_free_energy_at_1_bar_kJ_mol": {"100 °C": 173.9, "200 °C": 173.5, "300 °C": 173.3, "400 °C": 173.2}, "paths": [{"whole_spin": "singlet", "tries": 208, "path": "The lowest found. A lower one may exist.", "stages": [{"saddle_between": "the reactants' complex and the products' complex, by descents on the potential, whose saddle is like this one", "imaginary_mode_cm-1": "1204i", "enthalpy_over_the_free_reactants_at_298_K_kJ_mol": {"ωB97M-V": 135.1, "PW6B95-D3(BJ)": 140.2, "PBE0-D3(BJ)": 124.3, "r²SCAN-D4": 104.4, "range": "35.8 kJ/mol, 28% of their mean size", "signs": "agree"}, "of_which_zero_point_kJ_mol": -11.6, "entropy_at_298_K_J_mol_K": -166.0, "parting": ["Rh–C 2.35 Å, order 0.38; summed over that group's 5 donor atoms, 0.78", "H–O 1.29 Å, order 0.33"], "forming": ["Rh–O 2.02 Å, order 0.38", "H–C 1.32 Å, order 0.56"], "charge_on_the_first_reactants_atoms_e": 0.09, "structure_Å": "Rh 0.00 0.00 0.00; C -0.10 1.20 -1.76; H -0.54 0.78 -2.68; H 0.90 1.63 -1.89; C -0.99 1.67 -0.77; H -2.07 1.62 -0.91; C -0.48 1.95 0.54; H -1.18 2.14 1.36; C 0.91 1.71 0.76; H 1.67 2.04 0.04; H 1.26 1.69 1.80; C -1.47 -1.67 2.14; H -2.50 -1.40 2.38; C -1.03 -2.90 1.72; H -1.66 -3.78 1.55; C 0.39 -2.82 1.40; H 1.07 -3.68 1.45; C 0.80 -1.48 1.79; H 1.83 -1.13 1.87; C -0.34 -0.77 2.19; H -0.34 0.19 2.70; C 2.01 -1.77 -2.35; H 2.37 -2.03 -3.36; H 2.61 -2.32 -1.61; H 2.17 -0.69 -2.19; C 0.53 -2.11 -2.20; H -0.06 -1.57 -2.96; H 0.37 -3.19 -2.37; O 0.04 -1.80 -0.92; H 0.25 -2.55 0.11"}], "lowest_complexes_found": [{"what": "the products' complex", "enthalpy_over_the_free_reactants_at_298_K_kJ_mol": {"ωB97M-V": 96.7, "PW6B95-D3(BJ)": 101.8, "PBE0-D3(BJ)": 93.8, "r²SCAN-D4": 69.3, "range": "32.5 kJ/mol, 36% of their mean size", "signs": "agree"}, "entropy_at_298_K_J_mol_K": -172.3, "parting": ["Rh–C 2.26 Å, order 0.48; summed over that group's 5 donor atoms, 0.95", "H–O 4.82 Å, order 0.00"], "forming": ["Rh–O 1.94 Å, order 0.65", "H–C 1.11 Å, order 0.91"], "charge_on_the_first_reactants_atoms_e": 0.26}]}], "rates": {"°C": [100, 200, 300, 400], "log10_rate_constant_cm3_per_molecule_and_s": {"ωB97M-V": [-34.3, -30.0, -27.4, -25.4], "PW6B95-D3(BJ)": [-34.8, -30.6, -27.8, -25.8], "PBE0-D3(BJ)": [-33.2, -28.9, -26.4, -24.6], "r²SCAN-D4": [-30.9, -26.8, -24.6, -23.1], "range": [3.9, 3.8, 3.2, 2.7]}, "ωB97M-V_log10_chance_per_collision": [-24.9, -20.7, -18.0, -16.1], "ωB97M-V_limited_at_300_°C_by": "a saddle", "ωB97M-V_tunnelling_factor_at_the_highest_saddle": [1.0, 1.0, 1.0, 1.0]}, "run_times": ["search over shapes, conformers and spins, with the learned potential OrbMol-v2, 4 runs (9 to 21 atoms): 20 to 123 s each on 4 vCPUs (AMD EPYC, Intel Xeon).", "ωB97X-D3(BJ) relaxations and vibrations, and single points in four functionals, in PySCF (21 atoms): 1,569 s on 8 vCPUs (AMD EPYC).", "ωB97X-D3(BJ) relaxations and vibrations, and single points in four functionals, in PySCF, 2 runs (9 to 11 atoms): 112 to 154 s each on 4 vCPUs (AMD EPYC, Intel Xeon).", "ωB97X-D3(BJ) relaxations and vibrations, and single points in four functionals, in PySCF (19 atoms): 2,832 s on 16 vCPUs (AMD EPYC).", "search for a reaction's path, with the learned potential OrbMol-v2, 2 runs (30 atoms): 1,571 to 2,496 s each on 16 vCPUs (AMD EPYC).", "ωB97X-D3(BJ) saddle search and vibrations, and single points in four functionals, in PySCF (30 atoms): 4,572 s on 16 vCPUs (Intel Xeon).", "ωB97X-D3(BJ) relaxation of a complex, its vibrations, and single points in four functionals, in PySCF (30 atoms): 5,186 s on 16 vCPUs (Intel Xeon).", "CCSD(T) in a triple-zeta basis, and MP2 in that and a quadruple-zeta one, in PySCF, 2 runs (19 to 21 atoms): 7,981 to 12,589 s each on 32 vCPUs (AMD EPYC).", "CCSD(T) in a triple-zeta basis, and MP2 in that and a quadruple-zeta one, in PySCF (9 atoms): 73 s on 4 vCPUs (Intel Xeon).", "CCSD(T) in a triple-zeta basis, and MP2 in that and a quadruple-zeta one, in PySCF (11 atoms): 295 s on 8 vCPUs (AMD EPYC)."]}